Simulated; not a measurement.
{"material": "Fd-3m Pd₁₃Te₃(110) on F-43m AlSb(110)", "family": "metals on semiconductors and insulators", "design": {"substrate": "AlSb", "film": "Pd13Te3", "fit": 1}, "method": "One abrupt interface between two stoichiometric slabs in vacuum, at 0 K, with the film strained to the substrate. Indices are on the axes of each space group's standard setting. Each crystal was relaxed beforehand in r²SCAN+rVV10 in VASP. The learned potential PET-MAD ranked its faces and endings, and with D3 chose the arrangement, and but for magnetic metals and some other magnets set the film's thinning and inner displacements and each slab's far face, which DFT holds as they are. r²SCAN+rVV10 in our DFT code (PAW, 480 eV, dipole correction) relaxed up to 6 Å on each side of the interface, and the same atoms of each slab alone, for up to three pairs of endings. The values are those of the pair with the highest work of separation less the cost of its two cuts, which is the potential's less what the bare slabs gain in DFT. Band edges are those of the unstrained bulk crystals in HSE06, plus any spin–orbit shift from r²SCAN in VASP, lined up by the atoms' potentials in each slab's middle, and followed to the interface along any field there.", "check_against_measurements": {"summary": "The barriers were compared with published measurements on 249 pairs, whatever face was measured and with a pair's two barriers related by its measured gap, and were 0.45 eV off for electrons and 0.53 for holes (root mean square), with the largest misses on wide gaps. Their differences between two substrates under one metal beat predicting none, though for electrons only narrowly without the gaps of over 5 eV, but those between two metals on one substrate didn't: they were 0.44 eV off against 0.38, though 70% of those measured at 0.2 eV or more had the right sign. The works were compared with those of 62 pairs, mostly from liquid drops on ceramics or glass and then raised by 28% (the median by which the solid metals' calculated surface energies exceed their liquids' measured surface tensions), and were 0.76 J/m² too high on average, most of all on nitrides, SiC and diamond, and their differences were worse than predicting none (1.04 against 0.54 J/m²). The dipole is unchecked. Where two metals' barriers were calculated to differ by 0.65 eV or more, the measured difference was typically a third of that, so a ranking of metals is the calculation's, and may not hold in real contacts. The 25 electron barriers that were calculated at 0.6 eV or less, with 1.5 eV or more for holes, were 0.5 eV too low on average. About a fifth of the library was added after this comparison: most of its magnets, ordered alloys and semimetals, every crystal of over 24 atoms, and those with Pr, Nd or a noble gas. Eleven electron barriers with those metals, seven of them Cr's, were then 0.77 eV off, or 0.43 without Cr on BN, which was 2.2 eV too low. Three more were stopped unfinished.", "properties": {"electron barrier": {"bar": "missed, with an error in a change of substrate of 0.63 eV, against a bar of 0.40 and 1.31 for predicting no change", "least_change_taken_as_resolved": "0.65 eV"}, "hole barrier": {"bar": "missed, with an error in a change of substrate of 0.80 eV, against a bar of 0.40 and 1.71 for predicting no change", "least_change_taken_as_resolved": "0.8 eV"}}, "failed": {"a barrier's change between two metals on one substrate": "an error of 0.44 eV, against a bar of 0.40 and 0.38 for predicting no change", "work of separation": "an error in a change of 1.04 J/m², against a bar of 0.45 and 0.54 for predicting no change"}}, "known_limit": "Against measurements of liquid metals on crystals with a gap, this method's works of separation did worse than predicting no change. They are those of ideal, clean faces, and can be many times the measured ones, above all on diamond, SiC and nitrides. Our DFT code often warns that a k-mesh, which is shifted off Γ, lacks the crystal's symmetry. For 107 bulk crystals with that warning, the HSE06 gaps were within 0.1 eV of VASP's. Its effect on the slabs is untested.", "warnings": ["Only those faces of Pd₁₃Te₃ that have small cells were tried, so it may have one of lower energy.", "Nothing tests how far the two crystals would react in time, or whether this interface could be grown. Other faces, endings or oxygen contents can give very different values."], "substrate": {"formula": "AlSb", "space_group": "F-43m", "lattice_lengths_A": [6.165, 6.165, 6.165], "face": "(110)", "cells_in_the_ending": 1, "outer_planes_before_relaxing": "AlSb, AlSb at 2.2 Å", "on_the_relaxed_bare_face": "each element's outermost atom lies at a depth of 0.0 Å for Sb and 0.8 Å for Al", "hse06_gap_eV": 1.55, "r2scan_rvv10_gap_without_spin_orbit_coupling_eV": 1.45, "spin_orbit_coupling_included": true, "bare_ionisation_energy_eV": 5.07, "bare_electron_affinity_eV": 3.51}, "film": {"formula": "Pd13Te3", "space_group": "Fd-3m", "lattice_lengths_A": [12.745, 12.745, 12.745], "face": "(110)", "cells_in_the_ending": 1, "outer_planes_before_relaxing": "Pd₈Te₂, Pd₆ at 0.3 Å, Pd₁₂Te₄ at 2.4 Å", "on_the_relaxed_bare_face": "each element's outermost atom lies at a depth of 0.0 Å for Te and 0.3 Å for Pd", "note": "The lattice lengths are the unstrained crystal's, and the bare levels the strained film's.", "bare_work_function_eV": 5.04}, "fit": "1 cell of Pd₁₃Te₃(110) on 4 of AlSb(110), with [1-10] along [1-10], in 107.5 Å² and 184 atoms; the film is strained by −3.2% and −3.2% in the plane and +3.7% along its normal", "values": {"electron_barrier_eV": 0.79, "hole_barrier_eV": 0.76, "work_of_separation_J_per_m2": 2.19, "shortest_distance_across_A": 2.38, "interface_dipole_eV": 0.73}, "standard_errors": {}, "definitions": {"electron_barrier_eV": "The substrate's conduction edge less the Fermi level.", "hole_barrier_eV": "The Fermi level less the substrate's valence edge.", "work_of_separation_J_per_m2": "The energy to part the interface into two relaxed slabs, with the film still strained.", "shortest_distance_across_A": "The shortest distance between an atom of the substrate and one of the film.", "interface_dipole_eV": "How far joining raises the film's levels against the substrate's, from where a common vacuum level puts them."}, "search": ["the learned potential PET-MAD, with D3's dispersion, relaxed 32 placings of 2 pairs of endings, and has a work of separation of 2.24 J/m² for this one", "AlSb ends, before relaxing and in one cell of its face, in AlSb, AlSb at 2.2 Å", "Pd₁₃Te₃ ends, before relaxing and in one cell of its face, in Pd₈Te₂, Pd₆ at 0.3 Å, Pd₁₂Te₄ at 2.4 Å"], "other_endings": ["in the same DFT with Pd₁₃Te₃ ending in Pd₁₂Te₄, Pd₈Te₂ at 2.2 Å, Pd₆ at 2.4 Å, which ranks 0.67 J/m² behind: electron barrier 1.10 eV, hole barrier 0.45 eV, dipole +0.11 eV and work of separation 1.52 J/m², with a bare work function of 4.73 eV for Pd₁₃Te₃ and Pd–Al nearest across (its joined cell's furthest atom, of Pd, moved 0.96 Å)"], "bonding": "shortest distance across 2.38 Å (Pd–Al, the film's atom first); contacts within 1.17 times their covalent radii and 0.7 Å of both atoms' shortest: Pd–Al 13.0 per nm² at 2.38–2.67 Å, Pd–Sb 14.0 per nm² at 2.55–2.89 Å, Te–Al 1.9 per nm² at 2.90–2.91 Å", "structure": {"cell_A": [[8.719, 0.0, 0.0], [0.0, 12.33, 0.0], [0.0, 0.0, 50.4]], "symbols": "Al Sb Al Sb Al Sb Al Sb Al Sb Al Sb Al Sb Al Sb Al Sb Al Sb Al Sb Al Sb Al Sb Al Sb Al Sb Al Sb Al Sb Al Sb Al Sb Al Sb Al Sb Al Sb Al Sb Al Sb Al Sb Al Sb Al Sb Al Sb Al Sb Al Sb Al Sb Al Sb Al Sb Al Sb Al Sb Al Sb Al Sb Al Sb Al Sb Al Sb Al Sb Al Sb Al Sb Al Sb Pd Pd Pd Pd Pd Pd Pd Pd Pd Pd Pd Pd Te Te Te Te Pd Pd Pd Pd Pd Pd Pd Pd Te Te Pd Pd Pd Pd Pd Pd Pd Pd Pd Pd Pd Pd Pd Pd Pd Pd Pd Pd Te Te Te Te Pd Pd Pd Pd Pd Pd Pd Pd Te Te Pd Pd Pd Pd Pd Pd Pd Pd Pd Pd Pd Pd Pd Pd Pd Pd Pd Pd Te Te Te Te Pd Pd Pd Pd Pd Pd Pd Pd Te Te Pd Pd Pd Pd Pd Pd", "substrate_atoms": 88, "positions_from_the_learned_potential_A": [[8.71, 0.49, 7.64], [2.18, 1.73, 6.83], [2.18, 3.06, 9.16], [0.0, 4.61, 9.3], [8.72, 0.02, 11.46], [2.18, 1.57, 11.41], [2.18, 3.08, 13.61], [0.0, 4.62, 13.61], [0.0, 0.0, 15.79], [2.18, 1.54, 15.79], [2.18, 3.08, 17.97], [0.0, 4.62, 17.97], [0.0, 0.0, 20.15], [2.18, 1.54, 20.15], [2.18, 3.08, 22.33], [0.0, 4.62, 22.33], [8.71, 12.28, 24.53], [2.17, 1.47, 24.46], [2.16, 3.09, 26.52], [8.72, 4.63, 26.6], [0.0, 12.04, 29.16], [2.08, 1.67, 28.79], [8.71, 6.65, 7.64], [2.18, 7.9, 6.83], [2.18, 9.22, 9.16], [0.0, 10.77, 9.3], [8.72, 6.19, 11.46], [2.18, 7.74, 11.41], [2.18, 9.25, 13.61], [0.0, 10.79, 13.61], [0.0, 6.17, 15.79], [2.18, 7.71, 15.79], [2.18, 9.25, 17.97], [0.0, 10.79, 17.97], [0.0, 6.17, 20.15], [2.18, 7.71, 20.15], [2.18, 9.25, 22.33], [0.0, 10.79, 22.33], [8.72, 6.2, 24.47], [2.18, 7.72, 24.53], [2.19, 9.33, 26.63], [8.71, 10.8, 26.77], [8.71, 6.0, 28.85], [2.25, 7.98, 28.95], [4.35, 0.49, 7.64], [6.54, 1.73, 6.83], [6.54, 3.06, 9.16], [4.36, 4.61, 9.3], [4.36, 0.02, 11.46], [6.54, 1.57, 11.41], [6.54, 3.08, 13.61], [4.36, 4.62, 13.61], [4.36, 0.0, 15.79], [6.54, 1.54, 15.79], [6.54, 3.08, 17.97], [4.36, 4.62, 17.97], [4.36, 0.0, 20.15], [6.54, 1.54, 20.15], [6.54, 3.08, 22.33], [4.36, 4.62, 22.33], [4.35, 12.29, 24.53], [6.55, 1.47, 24.46], [6.56, 3.09, 26.52], [4.36, 4.56, 26.56], [4.37, 0.17, 28.97], [6.66, 1.66, 28.77], [4.35, 6.65, 7.64], [6.54, 7.9, 6.83], [6.54, 9.22, 9.16], [4.36, 10.77, 9.3], [4.36, 6.19, 11.46], [6.54, 7.74, 11.41], [6.54, 9.25, 13.61], [4.36, 10.79, 13.61], [4.36, 6.17, 15.79], [6.54, 7.71, 15.79], [6.54, 9.25, 17.97], [4.36, 10.79, 17.97], [4.36, 6.17, 20.15], [6.54, 7.71, 20.15], [6.54, 9.25, 22.33], [4.36, 10.79, 22.33], [4.35, 6.2, 24.47], [6.53, 7.72, 24.53], [6.51, 9.33, 26.63], [4.36, 10.87, 26.8], [4.34, 5.32, 29.06], [6.45, 7.98, 28.95], [8.7, 5.94, 42.55], [4.34, 9.09, 42.55], [6.54, 1.34, 42.67], [2.17, 1.35, 42.68], [1.74, 10.91, 42.52], [2.62, 4.12, 42.53], [6.97, 10.9, 42.52], [6.08, 4.11, 42.52], [4.35, 11.91, 42.51], [8.71, 3.12, 42.5], [4.36, 6.15, 42.5], [0.0, 8.88, 42.5], [4.35, 2.46, 43.57], [8.71, 0.21, 43.55], [6.53, 7.53, 42.82], [2.17, 7.5, 42.82], [8.71, 0.85, 40.95], [4.35, 1.86, 40.96], [2.12, 5.98, 40.55], [2.22, 9.05, 40.54], [6.48, 9.04, 40.54], [6.58, 5.98, 40.55], [4.35, 4.45, 40.22], [8.71, 10.58, 40.22], [4.35, 10.53, 40.31], [8.71, 4.49, 40.31], [6.75, 2.79, 40.21], [6.3, 12.24, 40.21], [2.4, 12.24, 40.21], [1.95, 2.79, 40.21], [8.71, 7.59, 40.1], [4.35, 7.43, 40.1], [4.35, 12.11, 38.03], [8.71, 2.91, 38.03], [2.17, 7.51, 38.03], [6.53, 7.51, 38.03], [6.36, 4.51, 38.03], [6.69, 10.51, 38.03], [2.33, 4.51, 38.03], [2.01, 10.51, 38.03], [8.71, 5.81, 38.03], [4.35, 9.21, 38.03], [8.71, 12.29, 38.03], [4.35, 2.73, 38.03], [8.71, 9.03, 38.03], [4.35, 5.99, 38.03], [2.17, 1.35, 38.03], [6.53, 1.35, 38.03], [4.35, 7.38, 35.89], [8.71, 7.65, 35.9], [6.43, 12.14, 35.8], [6.63, 2.88, 35.8], [2.07, 2.88, 35.8], [2.27, 12.14, 35.81], [8.71, 10.59, 35.67], [4.35, 4.45, 35.67], [8.71, 4.42, 35.77], [4.35, 10.59, 35.76], [2.25, 9.04, 35.58], [2.07, 5.96, 35.64], [6.63, 5.96, 35.63], [6.44, 9.05, 35.59], [4.35, 1.48, 35.58], [8.71, 1.18, 35.58], [8.71, 5.98, 33.51], [4.35, 9.1, 33.48], [6.5, 1.36, 33.26], [2.21, 1.36, 33.26], [2.0, 10.74, 33.39], [2.31, 4.45, 33.3], [6.72, 10.73, 33.4], [6.4, 4.43, 33.29], [4.36, 12.03, 33.47], [0.0, 2.99, 33.53], [4.37, 6.21, 33.31], [0.0, 8.88, 33.28], [4.35, 2.9, 33.48], [8.71, 12.27, 33.35], [6.55, 7.51, 33.43], [2.17, 7.48, 33.43], [8.71, 1.27, 31.13], [4.34, 1.5, 31.18], [2.09, 5.65, 30.1], [2.29, 9.09, 31.28], [6.41, 9.1, 31.28], [6.6, 5.65, 30.09], [4.35, 4.46, 31.25], [8.71, 10.63, 31.11], [4.35, 10.67, 31.27], [8.7, 4.45, 31.33], [6.6, 3.0, 30.95], [6.44, 12.08, 30.6], [2.26, 12.07, 30.59], [2.09, 3.01, 30.96], [8.71, 7.96, 30.32], [4.35, 7.31, 30.48]], "relaxed_positions_A": [[8.71, 0.49, 7.64], [2.18, 1.73, 6.83], [2.18, 3.06, 9.16], [0.0, 4.61, 9.3], [8.72, 0.02, 11.46], [2.18, 1.57, 11.41], [2.18, 3.08, 13.61], [0.0, 4.62, 13.61], [0.0, 0.0, 15.79], [2.18, 1.54, 15.79], [2.18, 3.08, 17.97], [0.0, 4.62, 17.97], [0.0, 0.0, 20.15], [2.18, 1.54, 20.15], [2.18, 3.08, 22.33], [0.0, 4.62, 22.33], [8.71, 12.33, 24.5], [2.18, 1.5, 24.5], [2.2, 3.08, 26.63], [8.75, 4.64, 26.69], [-0.11, 11.59, 29.08], [2.37, 1.86, 29.01], [8.71, 6.65, 7.64], [2.18, 7.9, 6.83], [2.18, 9.22, 9.16], [0.0, 10.77, 9.3], [8.72, 6.19, 11.46], [2.18, 7.74, 11.41], [2.18, 9.25, 13.61], [0.0, 10.79, 13.61], [0.0, 6.17, 15.79], [2.18, 7.71, 15.79], [2.18, 9.25, 17.97], [0.0, 10.79, 17.97], [0.0, 6.17, 20.15], [2.18, 7.71, 20.15], [2.18, 9.25, 22.33], [0.0, 10.79, 22.33], [8.73, 6.16, 24.51], [2.18, 7.71, 24.51], [2.18, 9.23, 26.69], [8.68, 10.7, 26.61], [8.69, 6.08, 28.93], [2.21, 8.06, 29.12], [4.35, 0.49, 7.64], [6.54, 1.73, 6.83], [6.54, 3.06, 9.16], [4.36, 4.61, 9.3], [4.36, 0.02, 11.46], [6.54, 1.57, 11.41], [6.54, 3.08, 13.61], [4.36, 4.62, 13.61], [4.36, 0.0, 15.79], [6.54, 1.54, 15.79], [6.54, 3.08, 17.97], [4.36, 4.62, 17.97], [4.36, 0.0, 20.15], [6.54, 1.54, 20.15], [6.54, 3.08, 22.33], [4.36, 4.62, 22.33], [4.35, 12.29, 24.54], [6.53, 1.51, 24.48], [6.55, 3.15, 26.56], [4.35, 4.63, 26.61], [4.44, 0.03, 28.9], [6.56, 1.74, 28.81], [4.35, 6.65, 7.64], [6.54, 7.9, 6.83], [6.54, 9.22, 9.16], [4.36, 10.77, 9.3], [4.36, 6.19, 11.46], [6.54, 7.74, 11.41], [6.54, 9.25, 13.61], [4.36, 10.79, 13.61], [4.36, 6.17, 15.79], [6.54, 7.71, 15.79], [6.54, 9.25, 17.97], [4.36, 10.79, 17.97], [4.36, 6.17, 20.15], [6.54, 7.71, 20.15], [6.54, 9.25, 22.33], [4.36, 10.79, 22.33], [4.35, 6.19, 24.47], [6.54, 7.68, 24.49], [6.5, 9.19, 26.67], [4.35, 10.78, 26.74], [4.26, 5.42, 29.13], [6.48, 8.03, 29.09], [8.69, 6.02, 42.65], [4.33, 9.17, 42.65], [6.53, 1.43, 42.78], [2.16, 1.43, 42.78], [1.74, 10.99, 42.62], [2.62, 4.2, 42.63], [6.96, 10.98, 42.63], [6.08, 4.19, 42.62], [4.35, 11.99, 42.61], [8.71, 3.2, 42.61], [4.36, 6.23, 42.6], [-0.0, 8.96, 42.6], [4.35, 2.55, 43.67], [8.7, 0.29, 43.66], [6.52, 7.62, 42.92], [2.17, 7.58, 42.92], [8.71, 0.93, 41.05], [4.35, 1.94, 41.06], [2.12, 6.06, 40.65], [2.22, 9.13, 40.64], [6.47, 9.13, 40.64], [6.58, 6.06, 40.65], [4.35, 4.53, 40.32], [8.71, 10.66, 40.32], [4.34, 10.61, 40.41], [8.7, 4.58, 40.41], [6.75, 2.87, 40.31], [6.3, 12.32, 40.31], [2.39, 12.32, 40.31], [1.95, 2.87, 40.31], [8.71, 7.67, 40.2], [4.34, 7.51, 40.2], [4.34, 12.19, 38.13], [8.7, 3.0, 38.13], [2.17, 7.59, 38.13], [6.53, 7.59, 38.13], [6.36, 4.59, 38.13], [6.69, 10.59, 38.13], [2.33, 4.59, 38.13], [2.0, 10.59, 38.13], [8.71, 5.9, 38.13], [4.35, 9.29, 38.13], [8.71, 12.37, 38.13], [4.35, 2.81, 38.13], [8.7, 9.11, 38.13], [4.34, 6.08, 38.13], [2.16, 1.43, 38.13], [6.52, 1.43, 38.13], [4.35, 7.46, 36.0], [8.71, 7.73, 36.0], [6.43, 12.22, 35.91], [6.63, 2.97, 35.9], [2.07, 2.96, 35.9], [2.27, 12.22, 35.91], [8.71, 10.65, 35.86], [4.34, 4.55, 35.74], [8.7, 4.5, 35.88], [4.35, 10.64, 35.89], [2.25, 9.14, 35.6], [2.05, 6.06, 35.77], [6.63, 6.05, 35.69], [6.44, 9.14, 35.61], [4.35, 1.58, 35.69], [8.7, 1.13, 35.44], [8.72, 6.06, 33.5], [4.36, 9.21, 33.56], [6.46, 1.46, 33.44], [2.31, 1.46, 33.51], [1.85, 10.98, 33.53], [2.35, 4.58, 33.47], [6.95, 10.97, 33.53], [6.45, 4.5, 33.35], [4.4, 12.08, 33.65], [0.06, 3.1, 33.6], [4.45, 6.29, 33.32], [0.07, 8.96, 33.49], [4.38, 3.01, 33.55], [8.76, 12.71, 32.82], [6.58, 7.63, 33.46], [2.23, 7.51, 33.5], [8.77, 1.34, 30.28], [4.23, 1.43, 31.17], [2.07, 5.73, 30.28], [2.34, 9.2, 31.45], [6.35, 9.27, 31.4], [6.53, 5.66, 30.15], [4.33, 4.43, 31.31], [8.74, 10.6, 31.24], [4.32, 10.9, 31.42], [8.6, 4.51, 31.37], [6.58, 2.93, 31.06], [6.48, 12.04, 30.47], [2.23, 11.85, 30.13], [1.99, 3.07, 31.22], [8.7, 7.99, 30.5], [4.35, 7.36, 30.62]], "largest_force_eV_per_A": 0.031}, "run_times": ["structure search with the learned potential PET-MAD and D3 (184 atoms): 556 s on 16 vCPUs (AMD EPYC).", "r²SCAN+rVV10 potentials and edges of a bulk crystal in our DFT code (2 atoms): 8 s on 16 vCPUs (AMD EPYC).", "HSE06 band edges of a bulk crystal in our DFT code (2 atoms): 15 s on 16 vCPUs (AMD EPYC).", "r²SCAN+rVV10 relaxation of a slab in our DFT code, 5 runs (88 to 184 atoms): 55 to 1,905 s each on 16 vCPUs (AMD EPYC).", "r²SCAN+rVV10 single point of a slab in our DFT code, 2 runs (184 atoms): 502 to 510 s each on 60 vCPUs (AMD EPYC).", "r²SCAN+rVV10 single point of a slab in our DFT code, 3 runs (88 to 96 atoms): 109 to 269 s each on 16 vCPUs (AMD EPYC)."]}